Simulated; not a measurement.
{"property": "binding of a point defect to a dislocation", "host": "Nb", "host_structure": "bcc", "dislocation": "1/2⟨111⟩ 71° mixed dislocation", "burgers_vector": "1/2⟨111⟩, 2.83 Å long", "line": "⟨111⟩", "glide_plane": "{110}", "defect": "interstitial B", "series": ["Interstitials at the 1/2⟨111⟩ 71° mixed dislocation in Nb, by defect", "Interstitial B at the dislocations of Nb, by dislocation", "Interstitial B at the 1/2⟨111⟩ 71° mixed dislocation in bcc elements, by host"], "definition": "The defect's energy in the perfect crystal less that at its best place found at the core, each over the same cell without it, so that a positive value means attraction. The defect is defined by the atoms added and removed, and may take any shape.", "cell": "A periodic cell of 414 atoms, 8.5 Å long along the line, has two straight dislocations of opposite sign. Each lies 19 Å from the nearest other, and the cell was strained to cancel its mean normal stresses across the line, which leaves shear stresses of up to 0.2 GPa. One dislocation takes the defect.", "method": "Plane-wave PAW DFT in our DFT code, at 0 K, with no vibrations or spin–orbit coupling. Every run has a cutoff of 330 eV (the middle of its fade, and below the program's default for many elements) and Gaussian smearing of 0.25 eV. PBEsol relaxed the structures, at its own lattice. The values in r²SCAN and RPBE are single points on those, scaled to each one's own volume. Each supercell's energy follows our DFT code's search for lower electronic states, magnetic ones included. The reference is a perfect supercell of 216 atoms with the same length along the line. Forces are under 0.02 eV/Å, with the atoms over 11 Å across the line from the defect held, on a 1×1×2 k-mesh that is shifted by a quarter step. Half-shifted meshes of 2×2×7 and 3×3×7 in the two cells, run from the same moments with no new search, change PBEsol's binding by +0.03 eV, which is added to each method's value. They also decide between places within 0.08 eV.", "search": "At the core the learned potential PET-MAD made 88 relaxations, from unlike hollows and other places and from random leaps. DFT relaxed 4 structures: the lowest of those. The perfect crystal was searched likewise, with 1 in DFT.", "known_errors": "This kind of calculation narrowly missed its check against measurements. r²SCAN gave 9 of 13 bindings within a factor of 1.5 (median error 18%), while H in Al, N in Fe, O in Ta and Ag in Al were 36 to 70% too weak. Differences between like cases had 13 of 16 signs right, but a median error of 53%, where 50% was allowed. That covers only the hosts Al, Fe, Ni, Cu, Ag, Ta and W. In a test with embedded-atom potentials, this cell bound a vacancy 14% more strongly in W and 15% more strongly in Fe than a cell over twice as wide. In 5 DFT repeats, a line at least half as long again changed the binding by 0.015 eV (3%) on average. In 11 random cases, a search twice as wide and from another seed changed none by over 0.03 eV (3%). On nine bindings in Al, Cu, Mo and W, eight of them in smaller cells, r²SCAN in VASP differed by 0.012 eV (2%) on average, and by at most 0.035 eV (9%). On 27 in Al, Nb and Ta it differed by 0.029 eV (4%) on average, and most for Fe, whose moments differed too: by 0.12 eV (14%) in Ta, and by 0.23 eV in Nb, where our DFT code found no binding. In 58 tests of r²SCAN, PBEsol and RPBE on small cells, these settings gave forces within 0.5% of those at 600 eV with the default cores.", "binding_energy_eV": {"PBEsol": 0.97, "r²SCAN": 0.89, "RPBE": 0.84}, "agreement": "All find attraction. They span 0.13 eV, or 14% of their mean size.", "by_place": {"about": "PBEsol's binding at each unlike place that it relaxed, on the relaxations' mesh, plus the finer meshes' change of the best place's binding. So the other rows can be 0.1 eV off.", "columns": ["x from the core's middle (Å)", "y", "the clean site's volume (% over the crystal's)", "nearest atoms", "binding (eV)"], "rows": [[0.0, 0.8, 0.6, "8 Nb at 2.25–2.68 Å", 0.97], [0.0, 1.4, 5.3, "7 Nb at 2.21–2.49 Å", 0.87], [2.8, 1.6, 4.7, "7 Nb at 2.18–2.72 Å", 0.72], [-2.6, 0.9, 3.0, "6 Nb at 2.18–2.35 Å", 0.7]]}, "structures_in_PBEsol": {"about": "Of the main states. Atoms are given in Å from the guest, with z along the line, and at the core y normal to {110}. The crystal's nearest neighbours are 2.83 Å apart. An interstitial's clean site is the six nearest atoms of the clean cell. A Löwdin charge depends on its basis, and suits only a comparison of the two places.", "clean_core": {"atoms_unlike_the_crystal's_by_common_neighbour_analysis_in_2.83_ang_of_line": {"other": 4}}, "at_the_core": {"ang_from_the_core's_middle": 0.9, "side": "on the glide plane", "clean_site's_Voronoi_volume_percent_over_the_crystal's": 0.6, "nearest_atoms": "8 Nb at 2.25–2.68 Å", "host_atoms_that_moved_over_0.3_bonds": 0, "Lowdin_charge_e": -0.78, "moment_added_to_the_cell_muB": 0.0, "atoms": ["B 0.00 0.00 0.00", "Nb -1.85 1.04 -0.75", "Nb 1.85 1.05 0.73", "Nb -1.28 -1.65 0.94", "Nb 1.29 -1.64 -0.95", "Nb 1.12 -1.40 1.83", "Nb -1.11 -1.41 -1.84", "Nb -1.37 0.94 2.08", "Nb 1.38 0.95 -2.10", "Nb 0.03 3.21 1.41", "Nb -0.03 3.21 -1.43", "Nb 3.66 -1.23 -0.10", "Nb -3.65 -1.26 0.08", "Nb 0.01 -3.96 0.00", "Nb 1.59 1.03 3.53", "Nb -1.58 1.02 -3.55", "Nb -1.19 -1.52 3.78", "Nb 1.19 -1.50 -3.79"]}, "in_the_perfect_crystal": {"nearest_atoms": "6 Nb at 2.10–2.27 Å", "host_atoms_that_moved_over_0.3_bonds": 0, "Lowdin_charge_e": -0.76, "moment_added_to_the_cell_muB": 0.0, "atoms": ["B 0.00 0.00 0.00", "Nb 0.86 1.49 1.22", "Nb -0.85 -1.49 -1.21", "Nb 0.66 1.14 -1.84", "Nb -0.65 -1.14 1.85", "Nb -1.97 1.14 0.00", "Nb 1.97 -1.14 0.00", "Nb -2.02 1.14 -2.84", "Nb 1.99 -1.18 -2.84", "Nb 3.35 1.17 -0.91", "Nb -1.99 1.18 2.84", "Nb -3.35 -1.17 0.92", "Nb -0.67 3.48 -0.92", "Nb 2.02 -1.14 2.84", "Nb 0.67 -3.49 0.92", "Nb -0.69 -1.19 -3.87", "Nb 0.69 1.19 3.88", "Nb 2.07 3.58 0.01", "Nb -3.44 -1.19 -1.95", "Nb -2.07 -3.58 0.00", "Nb -0.69 3.58 1.96", "Nb 3.44 1.19 1.95", "Nb 0.69 -3.58 -1.95"]}}, "run_times": ["PBEsol relaxation of the host alone in the dipole's cell, with a search for lower electronic states, in our DFT code (414 atoms): 89 s on one H100.", "a search of a defect's sites and shapes, with the learned potential PET-MAD, 2 runs (216 to 414 atoms): 212 to 424 s each on 16 vCPUs (AMD EPYC, Intel Xeon).", "PBEsol relaxation of the defect in the dipole's cell, with a search for lower electronic states, in our DFT code, 4 runs (415 atoms): 82 to 88 s each on one H100.", "PBEsol single point of the host alone in the dipole's cell, on a finer mesh, in our DFT code (414 atoms): 35 s on one H100.", "PBEsol single point of the defect in the dipole's cell, on a finer mesh, in our DFT code (415 atoms): 29 s on one H100.", "r²SCAN single point of the defect in the dipole's cell, with a search for lower electronic states, in our DFT code (415 atoms): 126 s on one H100.", "r²SCAN single point of the host alone in the dipole's cell, with a search for lower electronic states, in our DFT code (414 atoms): 125 s on one H100.", "RPBE single point of the defect in the dipole's cell, with a search for lower electronic states, in our DFT code (415 atoms): 72 s on one H100.", "RPBE single point of the host alone in the dipole's cell, with a search for lower electronic states, in our DFT code (414 atoms): 71 s on one H100.", "PBEsol relaxation of the host alone in the perfect supercell, with a search for lower electronic states, in our DFT code (216 atoms): 707 s on 16 vCPUs (AMD EPYC).", "PBEsol relaxation of the defect in the perfect supercell, with a search for lower electronic states, in our DFT code (217 atoms): 28 s on one H100.", "PBEsol single point of the host alone in the perfect supercell, on a finer mesh, in our DFT code (216 atoms): 22 s on one H200.", "PBEsol single point of the defect in the perfect supercell, on a finer mesh, in our DFT code (217 atoms): 21 s on one H100.", "r²SCAN single point of the defect in the perfect supercell, with a search for lower electronic states, in our DFT code (217 atoms): 42 s on one H100.", "r²SCAN single point of the host alone in the perfect supercell, with a search for lower electronic states, in our DFT code (216 atoms): 1,597 s on 16 vCPUs (AMD EPYC).", "RPBE single point of the defect in the perfect supercell, with a search for lower electronic states, in our DFT code (217 atoms): 25 s on one H100.", "RPBE single point of the host alone in the perfect supercell, with a search for lower electronic states, in our DFT code (216 atoms): 891 s on 16 vCPUs (AMD EPYC)."]}